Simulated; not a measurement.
{"series": "Adsorption of AlMe2Cl on wurtzite ZnO(10-10), beyond DFT", "what_changes": "how the surface is ended", "about": "These values are gathered from the members' own records, and the series may have further members that aren't given here. A pair of members is compared in the methods that have both. The methods disagree on it if two put it in opposite orders, each by more than any stated margin, and it's otherwise too close to tell if one is within that margin. Signs are counted likewise. A percentage is null where the mean size is within the margin. Agreement between methods doesn't show that they're right.", "quantities": [{"quantity": "adsorption energy, in eV", "methods_and_checks": ["Plane-wave PAW DFT, with one adsorbate in a periodic slab's cell. A learned potential proposed the poses, r²SCAN+rVV10 relaxed the best, and the other functionals took its lowest structure, which they relaxed again on metals and left as it was elsewhere, so another form may be lower in them. Each value is for the lowest structure found in which the adsorbate stays whole, counted from the clean slab and the free adsorbate, and is negative for binding. A member that reacted in every start, or in effect in its lowest structure, is missing. Reactions weren't searched for and no barrier was calculated, so a member with no remark on a lower product may be only metastable too. Members can also differ in their cell, as each one's coverage shows, and unlike surfaces in their slab's thickness and in how fully they're ended. The methods beyond DFT are single points on r²SCAN+rVV10's structures. The RPA takes the whole slab and PBEsol's orbitals, and rSE adds renormalised single excitations. A CCSD(T)-corrected value is RPA+rSE's on the slab, or failing that r²SCAN+rVV10's, plus CCSD(T)'s difference from it on a capped cluster."], "members": [{"member": "bare wurtzite ZnO(10-10)", "note": "0.7 per nm²; Al bonded to the surface's O at 1.81 Å; counted from the monomer, though its vapour can be largely dimers; the search also met a lower product of a reaction, at -3.26 eV in r²SCAN+rVV10; in r²SCAN+rVV10 its class is unchecked against measurements; in RPA+rSE its class is unchecked against measurements", "RPA+rSE": -2.69, "RPA": -2.58, "r²SCAN+rVV10": -2.87, "rev-vdW-DF2": -2.48, "RPBE-D3": -2.67, "HSE06-D3": -2.99, "ωB97M-V": -2.92}, {"member": "fluorinated wurtzite ZnO(10-10), with 11.9 F per nm²", "note": "0.7 per nm²; Al bonded to the surface's F at 1.77 Å, with 1 Zn–F bond of the slab opened; counted from a metastable form of the clean slab; counted from the monomer, though its vapour can be largely dimers; the search also met a lower product of a reaction, at -2.41 eV in r²SCAN+rVV10; in r²SCAN+rVV10 its class is unchecked against measurements; in RPA+rSE its class is unchecked against measurements", "RPA+rSE": -1.87, "RPA": -1.65, "r²SCAN+rVV10": -2.05, "rev-vdW-DF2": -1.69, "RPBE-D3": -1.57, "HSE06-D3": -1.95, "ωB97M-V": -1.99}, {"member": "hydroxylated wurtzite ZnO(10-10), with 3.0 terminal OH, 3.0 bridging OH and 3.0 H₂O per nm²", "note": "0.7 per nm²; Al bonded to the surface's O at 1.82 Å, hydrogen-bonded, with 1 O–H bond of the slab opened; counted from the monomer, though its vapour can be largely dimers; in r²SCAN+rVV10 its class is unchecked against measurements; in RPA+rSE its class is unchecked against measurements", "RPA+rSE": -1.92, "RPA": -1.75, "r²SCAN+rVV10": -2.08, "rev-vdW-DF2": -1.76, "RPBE-D3": -1.78, "HSE06-D3": -2.08, "ωB97M-V": -2.05}], "agreement": {"margin": 0.05, "all methods": {"on_each_member's_sign": {"agree": 3, "disagree": 0}, "on_each_pair's_order": {"agree": 2, "disagree": 0, "too_close_to_tell": 1}}, "RPA against RPA+rSE": {"on_each_member's_sign": {"agree": 3, "disagree": 0}, "on_each_pair's_order": {"agree": 2, "disagree": 0, "too_close_to_tell": 1}, "mean_difference": 0.167, "mean_absolute_difference_as_percent_of_the_mean_size": 7.7, "mean_absolute_difference_in_changes_between_members_as_percent_of_their_mean_size": 13.4}, "r²SCAN+rVV10 against RPA+rSE": {"on_each_member's_sign": {"agree": 3, "disagree": 0}, "on_each_pair's_order": {"agree": 2, "disagree": 0, "too_close_to_tell": 1}, "mean_difference": -0.173, "mean_absolute_difference_as_percent_of_the_mean_size": 8.0, "mean_absolute_difference_in_changes_between_members_as_percent_of_their_mean_size": 2.4}, "rev-vdW-DF2 against RPA+rSE": {"on_each_member's_sign": {"agree": 3, "disagree": 0}, "on_each_pair's_order": {"agree": 2, "disagree": 0, "too_close_to_tell": 1}, "mean_difference": 0.183, "mean_absolute_difference_as_percent_of_the_mean_size": 8.5, "mean_absolute_difference_in_changes_between_members_as_percent_of_their_mean_size": 6.1}, "RPBE-D3 against RPA+rSE": {"on_each_member's_sign": {"agree": 3, "disagree": 0}, "on_each_pair's_order": {"agree": 2, "disagree": 0, "too_close_to_tell": 1}, "mean_difference": 0.153, "mean_absolute_difference_as_percent_of_the_mean_size": 7.1, "mean_absolute_difference_in_changes_between_members_as_percent_of_their_mean_size": 34.1}, "HSE06-D3 against RPA+rSE": {"on_each_member's_sign": {"agree": 3, "disagree": 0}, "on_each_pair's_order": {"agree": 2, "disagree": 0, "too_close_to_tell": 1}, "mean_difference": -0.18, "mean_absolute_difference_as_percent_of_the_mean_size": 8.3, "mean_absolute_difference_in_changes_between_members_as_percent_of_their_mean_size": 26.8}, "ωB97M-V against RPA+rSE": {"on_each_member's_sign": {"agree": 3, "disagree": 0}, "on_each_pair's_order": {"agree": 2, "disagree": 0, "too_close_to_tell": 1}, "mean_difference": -0.16, "mean_absolute_difference_as_percent_of_the_mean_size": 7.4, "mean_absolute_difference_in_changes_between_members_as_percent_of_their_mean_size": 13.4}}}]}